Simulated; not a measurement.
{"reaction": "BCl3 + PH3 → BCl2PH2 + HCl", "what": "Protolysis in the gas: the PH2 of PH3 takes the place of Cl on B, and that leaves with its H.", "about": "One reaction of two uncharged molecules in the gas. The first is a precursor for atomic layer or chemical vapour deposition, a fragment of one or the product of its earlier exchanges, and the other a co-reactant, etchant, by-product or radical that it may meet. Such reactions run where doses overlap, and are only analogues of those on a surface. The reaction was listed by rule, so the same pair may react faster in another way, and its molecules may never have been made. Each is taken as a monomer, though some, such as BH3 and many of Al's, dimerise. Formulas show which atoms are joined, and no multiple bonds.", "method": {"program": "PySCF 2.15.1, in Gaussian basis sets with density fitting. Elements beyond Kr have scalar-relativistic core potentials, and lighter ones no relativity.", "search": "The learned potential OrbMol-v2 searched each molecule's shapes, conformers and spins. It sought the path from random guesses with the bonds half made, and by drawing the free molecules together, and followed each saddle down on both sides. Isomers of one complex are taken to interconvert freely.", "structures": "The lowest few forms of each molecule and the lowest path's saddles were relaxed in ωB97X-D3(BJ), in def2-TZVP with def2-SVP on C and H. So were that path's intermediates, and the reactants' complex and the deepest one where the potential binds them by over 34 kJ/mol, in one whole spin. That functional also gave the harmonic vibrations (by finite differences), the dipoles, the Mayer bond orders and the Hirshfeld charges, whose free atoms are spherical, spin-restricted Hartree–Fock ones.", "energies": "Single points on those structures in def2-TZVPD, with no counterpoise correction. ωB97M-V is the main method, and each molecule has the spin that is lowest in it. Open shells are unrestricted, and so is a singlet saddle, pair's complex or molecule with a partly filled d shell, where ωB97X-D3(BJ) finds that lower. Those states were tested for stability only in that functional, from which the others start. The d⁰ molecules of Cr, Ru and Os were tested too, unless a doubt says otherwise, but are taken as open shells only where all four functionals prefer that by 8 kJ/mol or more, since exact exchange favours it. Other singlet molecules are restricted and untested. r²SCAN has no exact exchange, and usually puts barriers too low. Spin–orbit coupling is left out, but for the levels of free O, OH and halogen atoms, which are from separate first-order PBE0 runs in our DFT code.", "CCSD(T)": "On restricted Hartree–Fock orbitals with a frozen core, in def2-TZVPP, plus MP2's change on going to def2-QZVPP. It isn't extrapolated to a complete basis. Transition metals' outer s and p shells, and the d shells of Ga to Br and In to I, are correlated in these valence bases with no counterpoise correction, which overbinds their saddles and complexes (by up to 26 kJ/mol, or 39%, in a few tests in MP2).", "thermal_terms": "Ideal gases at 1 bar, of rigid rotors with unscaled harmonic vibrations, each in one conformer. The entropy of modes under about 100 cm⁻¹ is damped by Grimme's formula. All the methods share these terms.", "rates": "Transition-state theory from the free reactants over each saddle, with Eckart's tunnelling. That is in series with their meeting, as hard spheres 5 Å across, and with the products' parting, by detailed balance with such a meeting (or for a single product, with its falling apart at kT/h). They're forward rates, in the limit of high pressure, with any complex in a steady state. An error of 10 kJ/mol changes one eightfold at 300 °C. The shared entropies' error can be tenfold too, and isn't in the spread."}, "known_errors": ["Against measurements on small molecules, ωB97M-V missed three of our five marks. Its reaction enthalpies are off by 7 kJ/mol on average (8%) in 27 cases with no transition metal, which passed, and by 20 (24%) in 14 with one, which missed. Its 16 rates of abstraction are off threefold on average, which passed. Its 12 other rates are off twentyfold, and their changes between like cases by 106%, which missed. The worst are its only two of transition metals: Ti(NMe2)4 with NH3 is ten million times too slow, for no known reason, and Fe(CO)4 with H2, which changes spin, 20,000 times too fast. Its 20 activation energies are off by 7 kJ/mol (42%), which missed. In that order CCSD(T), which lacks that Ti case, is off by 6%, 16%, elevenfold, eightfold and 21%. Four more cases have no calculated rate. Nearly all the rates are of silanes and germanes, and none is of Mo, W, Ru, Rh or Ir, nor of an exchange between centres, a silylation, an addition to an oxo or a transfer of O.", "In 47 random cases with a rate, most of them small, a separate search from other random starts gave one over ten times higher in 1 (2%), by 300,000 times, and over ten times lower in 2.", "DFT refines only the potential's lowest saddle for a stage, unless that fails. "], "molecules": {"BCl3": {"spin": "singlet", "reacting_bonds": ["B–Cl 1.74 Å, order 1.33"], "charges_e": ["B +0.16"], "dipole_D": 0.0, "symmetry_number": 6}, "PH3": {"spin": "singlet", "reacting_bonds": ["H–P 1.42 Å, order 0.98"], "dipole_D": 0.72, "symmetry_number": 3}, "BCl2PH2": {"spin": "singlet", "reacting_bonds": ["B–P 1.90 Å, order 1.21"], "charges_e": ["B +0.10"], "dipole_D": 1.02, "symmetry_number": 1}, "HCl": {"spin": "singlet", "reacting_bonds": ["H–Cl 1.28 Å, order 0.99"], "dipole_D": 1.26, "symmetry_number": 1}}, "reaction_enthalpy_at_298_K_kJ_mol": {"ωB97M-V": 61.5, "PW6B95-D3(BJ)": 59.7, "PBE0-D3(BJ)": 54.5, "r²SCAN-D4": 58.0, "CCSD(T)": 57.2, "range": "7.0 kJ/mol, 12% of their mean size", "signs": "agree"}, "of_which_zero_point_kJ_mol": -1.3, "reaction_entropy_at_298_K_J_mol_K": 8.2, "ωB97M-V_reaction_free_energy_at_1_bar_kJ_mol": {"100 °C": 58.4, "200 °C": 57.3, "300 °C": 56.0, "400 °C": 54.6}, "paths": [{"whole_spin": "singlet", "tries": 192, "path": "The lowest found. A lower one may exist.", "stages": [{"saddle_between": "the reactants' complex and the products' complex, by descents in DFT", "imaginary_mode_cm-1": "1098i", "enthalpy_over_the_free_reactants_at_298_K_kJ_mol": {"ωB97M-V": 137.8, "PW6B95-D3(BJ)": 128.2, "PBE0-D3(BJ)": 107.7, "r²SCAN-D4": 110.1, "CCSD(T)": 138.7, "range": "31.0 kJ/mol, 25% of their mean size", "signs": "agree"}, "of_which_zero_point_kJ_mol": -2.7, "entropy_at_298_K_J_mol_K": -130.4, "parting": ["B–Cl 2.24 Å, order 0.59", "H–P 1.70 Å, order 0.47"], "forming": ["B–P 1.96 Å, order 0.95", "H–Cl 1.54 Å, order 0.49"], "charge_on_the_first_reactants_atoms_e": -0.25, "structure_Å": "Cl 0.00 0.00 0.00; B 0.27 -0.48 -1.68; Cl 0.72 -2.16 -2.04; Cl 1.98 0.77 -2.43; P -0.81 0.39 -3.07; H -1.57 -0.58 -3.76; H 0.75 1.00 -3.34; H -1.80 1.17 -2.46"}]}], "rates": {"°C": [100, 200, 300, 400], "log10_rate_constant_cm3_per_molecule_and_s": {"ωB97M-V": [-32.2, -28.1, -25.3, -23.4], "PW6B95-D3(BJ)": [-30.8, -27.0, -24.5, -22.6], "PBE0-D3(BJ)": [-28.0, -24.8, -22.6, -21.0], "r²SCAN-D4": [-28.3, -25.0, -22.8, -21.2], "CCSD(T)": [-32.3, -28.2, -25.4, -23.4], "range": [4.3, 3.4, 2.8, 2.4]}, "ωB97M-V_log10_chance_per_collision": [-22.8, -18.8, -16.1, -14.1], "ωB97M-V_limited_at_300_°C_by": "a saddle", "ωB97M-V_tunnelling_factor_at_the_highest_saddle": [2.4, 1.7, 1.4, 1.3]}, "run_times": ["search over shapes, conformers and spins, with the learned potential OrbMol-v2, 4 runs (2 to 6 atoms): 10 to 17 s each on 4 vCPUs (AMD EPYC, Intel Xeon).", "ωB97X-D3(BJ) relaxations and vibrations, and single points in four functionals, in PySCF, 3 runs (2 to 4 atoms): 8 to 66 s each on 4 vCPUs (AMD EPYC).", "ωB97X-D3(BJ) relaxations and vibrations, and single points in four functionals, in PySCF (6 atoms): 72 s on 8 vCPUs (AMD EPYC).", "search for a reaction's path, with the learned potential OrbMol-v2, 2 runs (8 atoms): 126 to 176 s each on 16 vCPUs (AMD EPYC, Intel Xeon).", "ωB97X-D3(BJ) saddle search and vibrations, and single points in four functionals, in PySCF (8 atoms): 372 s on 8 vCPUs (AMD EPYC).", "CCSD(T) in a triple-zeta basis, and MP2 in that and a quadruple-zeta one, in PySCF (8 atoms): 179 s on 8 vCPUs (AMD EPYC).", "CCSD(T) in a triple-zeta basis, and MP2 in that and a quadruple-zeta one, in PySCF, 4 runs (2 to 6 atoms): 4 to 235 s each on 4 vCPUs (AMD EPYC, Intel Xeon)."]}